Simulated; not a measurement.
{"reaction": "VCl4 + CH3CH(CH3)OH → V(CH3CH(CH3)O)Cl3 + HCl", "what": "Protolysis in the gas: the CH3CH(CH3)O of CH3CH(CH3)OH takes the place of Cl on V, and that leaves with its H.", "abbreviations": {"CH3CH(CH3)O": "isopropoxide"}, "about": "One reaction of two uncharged molecules in the gas. The first is a precursor for atomic layer or chemical vapour deposition, a fragment of one or the product of its earlier exchanges, and the other a co-reactant, etchant, by-product or radical that it may meet. Such reactions run where doses overlap, and are only analogues of those on a surface. The reaction was listed by rule, so the same pair may react faster in another way, and its molecules may never have been made. Each is taken as a monomer, though some, such as BH3 and many of Al's, dimerise. Formulas show which atoms are joined, and no multiple bonds.", "method": {"program": "PySCF 2.15.1, in Gaussian basis sets with density fitting. Elements beyond Kr have scalar-relativistic core potentials, and lighter ones no relativity.", "search": "The learned potential OrbMol-v2 searched each molecule's shapes, conformers and spins. It sought the path from random guesses with the bonds half made, and by drawing the free molecules together, and followed each saddle down on both sides. Isomers of one complex are taken to interconvert freely.", "structures": "The lowest few forms of each molecule and the lowest path's saddles were relaxed in ωB97X-D3(BJ), in def2-TZVP with def2-SVP on C and H. So were that path's intermediates, and the reactants' complex and the deepest one where the potential binds them by over 34 kJ/mol, in one whole spin. That functional also gave the harmonic vibrations (by finite differences), the dipoles, the Mayer bond orders and the Hirshfeld charges, whose free atoms are spherical, spin-restricted Hartree–Fock ones.", "energies": "Single points on those structures in def2-TZVPD, with no counterpoise correction. ωB97M-V is the main method, and each molecule has the spin that is lowest in it. Open shells are unrestricted, and so is a singlet saddle, pair's complex or molecule with a partly filled d shell, where ωB97X-D3(BJ) finds that lower. Those states were tested for stability only in that functional, from which the others start. The d⁰ molecules of Cr, Ru and Os were tested too, unless a doubt says otherwise, but are taken as open shells only where all four functionals prefer that by 8 kJ/mol or more, since exact exchange favours it. Other singlet molecules are restricted and untested. r²SCAN has no exact exchange, and usually puts barriers too low. Spin–orbit coupling is left out, but for the levels of free O, OH and halogen atoms, which are from separate first-order PBE0 runs in our DFT code.", "thermal_terms": "Ideal gases at 1 bar, of rigid rotors with unscaled harmonic vibrations, each in one conformer. The entropy of modes under about 100 cm⁻¹ is damped by Grimme's formula. All the methods share these terms.", "rates": "Transition-state theory from the free reactants over each saddle, with Eckart's tunnelling. That is in series with their meeting, as hard spheres 5 Å across, and with the products' parting, by detailed balance with such a meeting (or for a single product, with its falling apart at kT/h). They're forward rates, in the limit of high pressure, with any complex in a steady state. An error of 10 kJ/mol changes one eightfold at 300 °C. The shared entropies' error can be tenfold too, and isn't in the spread."}, "known_errors": ["Against measurements on small molecules, ωB97M-V missed three of our five marks. Its reaction enthalpies are off by 7 kJ/mol on average (8%) in 27 cases with no transition metal, which passed, and by 20 (24%) in 14 with one, which missed. Its 16 rates of abstraction are off threefold on average, which passed. Its 12 other rates are off twentyfold, and their changes between like cases by 106%, which missed. The worst are its only two of transition metals: Ti(NMe2)4 with NH3 is ten million times too slow, for no known reason, and Fe(CO)4 with H2, which changes spin, 20,000 times too fast. Its 20 activation energies are off by 7 kJ/mol (42%), which missed. In that order CCSD(T), which lacks that Ti case, is off by 6%, 16%, elevenfold, eightfold and 21%. Four more cases have no calculated rate. Nearly all the rates are of silanes and germanes, and none is of Mo, W, Ru, Rh or Ir, nor of an exchange between centres, a silylation, an addition to an oxo or a transfer of O.", "In 47 random cases with a rate, most of them small, a separate search from other random starts gave one over ten times higher in 1 (2%), by 300,000 times, and over ten times lower in 2.", "DFT refines only the potential's lowest saddle for a stage, unless that fails. "], "molecules": {"VCl4": {"spin": "doublet", "reacting_bonds": ["V–Cl 2.12 Å, order 1.20"], "charges_e": ["V +0.34"], "dipole_D": 0.0, "symmetry_number": 12}, "CH3CH(CH3)OH": {"spin": "singlet", "reacting_bonds": ["H–O 0.96 Å, order 0.98"], "dipole_D": 1.7, "symmetry_number": 1}, "V(CH3CH(CH3)O)Cl3": {"spin": "doublet", "reacting_bonds": ["V–O 1.70 Å, order 1.25"], "charges_e": ["V +0.40"], "dipole_D": 3.82, "symmetry_number": 1}, "HCl": {"spin": "singlet", "reacting_bonds": ["H–Cl 1.28 Å, order 0.99"], "dipole_D": 1.26, "symmetry_number": 1}}, "reaction_enthalpy_at_298_K_kJ_mol": {"ωB97M-V": -32.4, "PW6B95-D3(BJ)": -25.2, "PBE0-D3(BJ)": -25.4, "r²SCAN-D4": -27.0, "range": "7.2 kJ/mol, 26% of their mean size", "signs": "agree"}, "of_which_zero_point_kJ_mol": -10.7, "reaction_entropy_at_298_K_J_mol_K": -17.2, "ωB97M-V_reaction_free_energy_at_1_bar_kJ_mol": {"100 °C": -25.3, "200 °C": -22.7, "300 °C": -20.1, "400 °C": -17.5}, "paths": [{"whole_spin": "doublet", "tries": 176, "path": "The lowest found. A lower one may exist.", "stages": [{"saddle_between": "the reactants' complex and the products' complex, by descents on the potential, whose saddle is like this one", "imaginary_mode_cm-1": "928i", "enthalpy_over_the_free_reactants_at_298_K_kJ_mol": {"ωB97M-V": 5.7, "PW6B95-D3(BJ)": 6.7, "PBE0-D3(BJ)": -0.5, "r²SCAN-D4": -6.2, "range": "12.9 kJ/mol, of values near zero", "signs": "differ"}, "of_which_zero_point_kJ_mol": -10.1, "entropy_at_298_K_J_mol_K": -169.4, "parting": ["V–Cl 2.64 Å, order 0.50", "H–O 1.26 Å, order 0.33"], "forming": ["V–O 1.83 Å, order 0.80", "H–Cl 1.49 Å, order 0.58"], "charge_on_the_first_reactants_atoms_e": -0.16, "spin_on_them": 0.99, "structure_Å": "V 0.00 0.00 0.00; Cl 1.86 0.87 0.70; Cl 0.45 -2.05 0.41; Cl -2.53 -0.68 -0.33; Cl 0.00 0.73 -2.00; C -2.08 2.05 3.02; H -1.93 2.51 4.02; H -2.29 2.85 2.30; H -2.96 1.38 3.08; C -0.84 1.27 2.62; H 0.03 1.95 2.54; C -0.51 0.11 3.54; H -0.33 0.48 4.56; H 0.39 -0.42 3.19; H -1.35 -0.61 3.57; O -1.06 0.77 1.27; H -2.08 0.19 0.80"}], "lowest_complexes_found": [{"what": "the reactants' complex", "enthalpy_over_the_free_reactants_at_298_K_kJ_mol": {"ωB97M-V": -53.9, "PW6B95-D3(BJ)": -52.3, "PBE0-D3(BJ)": -50.8, "r²SCAN-D4": -51.0, "range": "3.1 kJ/mol, 6% of their mean size", "signs": "agree"}, "entropy_at_298_K_J_mol_K": -163.2, "parting": ["V–Cl 2.18 Å, order 1.06", "H–O 0.97 Å, order 0.94"], "forming": ["V–O 2.12 Å, order 0.34", "H–Cl 2.56 Å, order 0.03"], "charge_on_the_first_reactants_atoms_e": -0.24, "spin_on_them": 0.99}]}], "rates": {"°C": [100, 200, 300, 400], "log10_rate_constant_cm3_per_molecule_and_s": {"ωB97M-V": [-16.0, -15.7, -15.6, -15.4], "PW6B95-D3(BJ)": [-16.1, -15.8, -15.6, -15.5], "PBE0-D3(BJ)": [-15.4, -15.2, -15.1, -15.0], "r²SCAN-D4": [-14.5, -14.6, -14.6, -14.5], "range": [1.6, 1.2, 1.0, 1.0]}, "ωB97M-V_log10_chance_per_collision": [-6.5, -6.3, -6.2, -6.0], "ωB97M-V_limited_at_300_°C_by": "a saddle", "ωB97M-V_tunnelling_factor_at_the_highest_saddle": [1.6, 1.3, 1.2, 1.2]}, "run_times": ["search over shapes, conformers and spins, with the learned potential OrbMol-v2, 4 runs (2 to 15 atoms): 10 to 71 s each on 4 vCPUs (AMD EPYC).", "ωB97X-D3(BJ) relaxations and vibrations, and single points in four functionals, in PySCF (5 atoms): 1,473 s on 16 vCPUs (AMD EPYC).", "ωB97X-D3(BJ) relaxations and vibrations, and single points in four functionals, in PySCF, 2 runs (2 to 12 atoms): 8 to 201 s each on 4 vCPUs (AMD EPYC).", "ωB97X-D3(BJ) relaxations and vibrations, and single points in four functionals, in PySCF (15 atoms): 4,425 s on 8 vCPUs (Intel Xeon).", "search for a reaction's path, with the learned potential OrbMol-v2, 2 runs (17 atoms): 406 to 424 s each on 16 vCPUs (AMD EPYC).", "ωB97X-D3(BJ) saddle search and vibrations, and single points in four functionals, in PySCF (17 atoms): 2,830 s on 16 vCPUs (Intel Xeon).", "ωB97X-D3(BJ) relaxation of a complex, its vibrations, and single points in four functionals, in PySCF (17 atoms): 2,773 s on 16 vCPUs (AMD EPYC)."]}